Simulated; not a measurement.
{"material": "amorphous Al₅₆Si₄₄ oxide", "family": "silicate, aluminate and oxynitride glasses", "design": {"Al": 56, "Mg": 0, "Sr": 0, "La": 0, "Y": 0, "Sc": 0, "Ta": 0, "Ti": 0, "nitrogen": 0}, "nominal_atomic_percent": {"Al": 20.59, "Si": 16.18, "O": 63.23}, "method": "One small cell of this glass, which a learned potential quenched from the melt. r²SCAN in the DFT code relaxed the atoms without spin, in a cell whose volume the potential had set, and HSE06 was run on the result. A gap lies between a cell's highest filled and lowest empty levels at Γ, so tail and defect states count. The formation energy is from the elements' crystals and O₂ and N₂ molecules, with no correction. The quench is many orders of magnitude faster than any real melt's, and the glass has no hydrogen or pores, so a deposited film may be denser or lighter. This composition may crystallise or unmix when it is really melted.", "check_against_measurements": "None of these values has been checked against measurements.", "atoms_in_the_cell": {"Al": 16, "O": 50, "Si": 13}, "shows_crystalline_order": false, "formation_energy_ev_per_atom": -3.007, "r2scan_gap_ev": 4.687, "hse06_gap_ev": 5.808, "relaxation": {"converged": true, "steps": 7, "energy_change_ev": -0.061, "largest_force_left_ev_per_angstrom": 0.017}, "structure_from_the_learned_potential": {"cubic_cell_side_angstrom": 10.152, "positions_angstrom": {"Al": [[5.254, 3.174, 1.284], [0.638, 1.366, 9.091], [8.927, 5.293, 7.73], [4.821, 7.728, 9.816], [7.548, 7.261, 9.189], [0.469, 6.522, 10.123], [7.599, 2.35, 9.864], [10.094, 4.03, 0.667], [1.834, 1.685, 5.815], [9.738, 8.929, 0.644], [2.72, 2.821, 9.699], [7.706, 4.185, 2.415], [2.537, 3.512, 2.649], [5.756, 4.605, 8.53], [3.615, 0.207, 7.971], [6.127, 6.373, 2.032]], "O": [[0.988, 2.897, 9.935], [3.449, 6.95, 5.281], [7.148, 0.239, 3.989], [7.792, 6.029, 2.597], [2.084, 5.763, 10.054], [3.501, 3.228, 1.086], [5.941, 1.992, 2.364], [4.605, 6.104, 8.94], [6.043, 3.335, 9.803], [0.888, 2.874, 4.935], [9.746, 6.706, 4.178], [1.174, 8.101, 0.676], [3.457, 1.743, 6.673], [6.977, 8.678, 8.323], [1.074, 7.95, 5.953], [3.16, 8.905, 7.166], [2.382, 9.858, 2.218], [8.428, 3.371, 0.961], [8.664, 3.581, 3.689], [9.179, 7.615, 9.699], [9.961, 0.278, 10.083], [8.473, 1.34, 6.012], [7.251, 5.634, 8.435], [6.018, 4.585, 1.968], [6.887, 0.763, 9.865], [9.817, 5.117, 9.279], [2.303, 7.353, 2.985], [3.728, 7.897, 0.907], [9.066, 6.743, 6.759], [2.383, 6.385, 7.543], [10.077, 5.779, 1.58], [0.639, 1.663, 7.244], [5.577, 2.024, 5.04], [3.099, 4.917, 3.456], [4.565, 0.027, 3.647], [2.559, 1.137, 9.078], [6.358, 7.211, 0.44], [9.006, 9.032, 5.214], [9.099, 3.893, 6.737], [8.786, 2.164, 8.587], [3.035, 2.06, 3.391], [2.105, 0.237, 4.878], [0.749, 3.312, 2.348], [5.569, 3.551, 7.148], [9.115, 8.292, 2.153], [5.513, 0.832, 7.525], [4.947, 6.821, 3.158], [4.744, 9.41, 9.178], [9.6, 1.128, 3.638], [3.323, 3.991, 8.557]], "Si": [[5.075, 2.168, 6.545], [3.478, 6.464, 3.718], [5.8, 1.087, 3.708], [3.0, 5.566, 8.766], [8.597, 0.357, 4.695], [2.98, 0.465, 3.543], [2.433, 8.313, 1.707], [9.718, 7.592, 5.563], [9.243, 2.338, 7.023], [10.03, 2.73, 3.68], [6.228, 10.026, 8.734], [2.549, 7.609, 6.454], [9.267, 6.781, 2.656]]}}, "structure_relaxed_by_dft": {"cubic_cell_side_angstrom": 10.152, "positions_angstrom": {"Al": [[5.231, 3.18, 1.303], [0.637, 1.359, 9.083], [8.939, 5.285, 7.708], [4.821, 7.719, 9.821], [7.566, 7.262, 9.188], [0.476, 6.529, 10.125], [7.587, 2.344, 9.863], [10.085, 4.039, 0.66], [1.831, 1.68, 5.796], [9.741, 8.943, 0.658], [2.708, 2.821, 9.702], [7.684, 4.173, 2.421], [2.533, 3.516, 2.675], [5.757, 4.603, 8.532], [3.625, 0.201, 7.968], [6.126, 6.382, 2.044]], "O": [[0.975, 2.899, 9.919], [3.462, 6.927, 5.3], [7.166, 0.249, 3.957], [7.795, 6.016, 2.584], [2.082, 5.752, 10.058], [3.484, 3.232, 1.09], [5.94, 2.005, 2.377], [4.594, 6.093, 8.939], [6.018, 3.323, 9.815], [0.894, 2.875, 4.917], [9.728, 6.684, 4.19], [1.178, 8.11, 0.693], [3.455, 1.745, 6.653], [6.986, 8.672, 8.327], [1.082, 7.948, 5.926], [3.147, 8.908, 7.171], [2.409, 9.881, 2.206], [8.414, 3.388, 0.945], [8.656, 3.553, 3.677], [9.193, 7.618, 9.709], [9.943, 0.29, 10.084], [8.479, 1.341, 5.993], [7.265, 5.623, 8.446], [5.996, 4.591, 1.979], [6.885, 0.751, 9.867], [9.828, 5.124, 9.267], [2.326, 7.395, 3.018], [3.723, 7.874, 0.907], [9.08, 6.765, 6.78], [2.356, 6.403, 7.565], [10.082, 5.776, 1.577], [0.629, 1.656, 7.242], [5.606, 2.018, 5.048], [3.1, 4.939, 3.442], [4.573, 0.026, 3.651], [2.563, 1.138, 9.078], [6.359, 7.211, 0.438], [9.009, 9.028, 5.199], [9.105, 3.89, 6.713], [8.752, 2.179, 8.569], [3.071, 2.076, 3.416], [2.103, 0.236, 4.859], [0.751, 3.306, 2.338], [5.587, 3.541, 7.152], [9.112, 8.29, 2.158], [5.483, 0.826, 7.545], [4.957, 6.846, 3.175], [4.742, 9.402, 9.19], [9.626, 1.112, 3.638], [3.314, 3.986, 8.555]], "Si": [[5.066, 2.164, 6.542], [3.487, 6.479, 3.729], [5.804, 1.083, 3.714], [2.99, 5.555, 8.766], [8.607, 0.351, 4.678], [2.995, 0.474, 3.542], [2.445, 8.332, 1.715], [9.719, 7.595, 5.553], [9.234, 2.34, 7.017], [10.033, 2.718, 3.668], [6.217, 10.013, 8.74], [2.546, 7.603, 6.448], [9.266, 6.772, 2.657]]}}, "run_times": ["a learned potential's quench at 7 K/ps in LAMMPS, 4 melts to a run, 4 runs (397 to 400 atoms): 3,171 to 3,576 s each on 4 vCPUs (AMD EPYC).", "a learned potential's quench of 6 small cells in LAMMPS (79 atoms): 271 s on 4 vCPUs (Intel Xeon).", "r²SCAN relaxation, 6 runs (76 to 79 atoms): 15 to 21 s each on 16 vCPUs (AMD EPYC).", "r²SCAN single point, 6 runs (76 to 79 atoms): 4 to 7 s each on 16 vCPUs (AMD EPYC, Intel Xeon).", "HSE06 single point, 6 runs (76 to 79 atoms): 11 to 58 s each on 16 vCPUs (AMD EPYC, Intel Xeon)."]}